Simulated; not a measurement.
{"material": "R-3m KPrS₂(10-14) on P-4m2 InGaAs₂(100) [zincblende (110)]", "family": "junctions of semiconductors and insulators", "design": {"substrate": "InGaAs2", "film": "KPrS2", "fit": 1}, "method": "One abrupt interface between two stoichiometric slabs in vacuum, at 0 K, with the film strained to the substrate. Indices are on the axes of each space group's standard setting. Each crystal was relaxed beforehand in r²SCAN+rVV10 in VASP. The learned potential PET-MAD ranked its faces and endings, and with D3 chose the arrangement, and but for magnetic metals and some other magnets set the film's thinning and inner displacements and each slab's far face, which DFT holds as they are. r²SCAN+rVV10 in our DFT code (PAW, 480 eV, dipole correction) relaxed up to 6 Å on each side of the interface, and the same atoms of each slab alone, for up to three pairs of endings. The values are those of the pair with the highest work of separation less the cost of its two cuts, which is the potential's less what the bare slabs gain in DFT. Band edges are those of the unstrained bulk crystals in HSE06, plus any spin–orbit shift from r²SCAN in VASP, lined up by the atoms' potentials in each slab's middle, and followed to the interface along any field there.", "check_against_measurements": {"summary": "The valence offsets were compared with published measurements on 103 pairs, whatever face was measured, and the conduction offsets on 40, many of them derived from measured gaps. They were 0.91 and 0.93 eV off (root mean square). Half of the valence offsets were within 0.38 eV, but 19 missed by over 1 eV, and the worst by 3.9 eV. Sorted afterwards, those with a face that is said to be made neutral by a partly filled plane, or with a warning of a field, did no better than predicting no change, and those with a gap of over 6 eV were about 1.2 eV off. The work and the dipole are unchecked. About a fifth of the library was added after this comparison: most of its magnets, ordered alloys and semimetals, every crystal of over 24 atoms, and those with Pr, Nd or a noble gas.", "properties": {"valence offset": {"bar": "missed, with a mean error in a change of 0.92 eV, against a bar of 0.35 and 1.76 for predicting no change", "least_change_taken_as_resolved": "0.95 eV"}, "conduction offset": {"bar": "missed, with a mean error in a change of 0.70 eV, against a bar of 0.35 and 1.42 for predicting no change", "least_change_taken_as_resolved": "0.95 eV"}}}, "warnings": ["Under this face, InGaAs₂'s ordered cell has planes with unlike shares of In and Ga, where a random alloy's are alike. So its bare levels and the values belong to this ordering and ending, and needn't be the alloy's.", "The 4f electrons of Pr are held in the core, as for a trivalent atom, by pslibrary's PAW files with an added f projector that was set by agreement with VASP.", "InGaAs₂ is a small ordered cell, which stands for a crystal whose mixed atoms are usually disordered. Its gap and band edges may differ from a random one's by a few tenths of an eV.", "In real KPrS₂, 4f levels can lie inside this gap, which may then be narrower, and neither code has them.", "Nothing tests how far the two crystals would react in time, or whether this interface could be grown. Other faces, endings or oxygen contents can give very different values."], "substrate": {"formula": "InGaAs2", "space_group": "P-4m2", "lattice_lengths_A": [4.129, 4.129, 5.929], "face": "(100)", "cells_in_the_ending": 1, "outer_planes_before_relaxing": "InAs, GaAs at 2.1 Å", "on_the_relaxed_bare_face": "each element's outermost atom lies at a depth of 0.0 Å for As, 0.6 Å for In and 2.2 Å for Ga", "hse06_gap_eV": 0.56, "r2scan_rvv10_gap_without_spin_orbit_coupling_eV": 0.33, "spin_orbit_coupling_included": true, "bare_ionisation_energy_eV": 4.96, "bare_electron_affinity_eV": 4.4}, "film": {"formula": "KPrS2", "space_group": "R-3m", "lattice_lengths_A": [4.207, 4.207, 21.896], "face": "(10-14)", "cells_in_the_ending": 1, "outer_planes_before_relaxing": "KPrS, S at 0.3 Å", "on_the_relaxed_bare_face": "each element's outermost atom lies at a depth of 0.0 Å for S, 0.0 Å for K and 0.3 Å for Pr", "note": "The lattice lengths are the unstrained crystal's, and the bare levels the strained film's.", "hse06_gap_eV": 3.08, "r2scan_rvv10_gap_without_spin_orbit_coupling_eV": 2.54, "spin_orbit_coupling_included": true, "bare_ionisation_energy_eV": 5.4, "bare_electron_affinity_eV": 2.33}, "fit": "2 cells of KPrS₂(10-14) on 3 of InGaAs₂(100), with [1-210] along [010], in 73.4 Å² and 120 atoms; the film is strained by +1.4% and −1.9% in the plane and +0.3% along its normal", "values": {"valence_offset_eV": -1.65, "conduction_offset_eV": 0.86, "work_of_separation_J_per_m2": 0.57, "shortest_distance_across_A": 2.65, "interface_dipole_eV": -1.21, "alignment": "straddling (type I), with the lower conduction edge in InGaAs₂ and the higher valence edge in InGaAs₂"}, "standard_errors": {}, "definitions": {"valence_offset_eV": "The film's valence edge less the substrate's.", "conduction_offset_eV": "The film's conduction edge less the substrate's.", "work_of_separation_J_per_m2": "The energy to part the interface into two relaxed slabs, with the film still strained.", "shortest_distance_across_A": "The shortest distance between an atom of the substrate and one of the film.", "interface_dipole_eV": "How far joining raises the film's levels against the substrate's, from where a common vacuum level puts them."}, "search": ["the learned potential PET-MAD, with D3's dispersion, relaxed 32 placings of 2 pairs of endings, and has a work of separation of 0.53 J/m² for this one", "InGaAs₂ ends, before relaxing and in one cell of its face, in InAs, GaAs at 2.1 Å", "KPrS₂ ends, before relaxing and in one cell of its face, in KPrS, S at 0.3 Å", "InGaAs₂'s indices are on its ordered cell's axes, and its (100) is the (110) face of its parent zincblende", "the potential has no spin, and was given La in place of Pr"], "other_endings": ["in the same DFT with InGaAs₂ ending in GaAs, InAs at 2.1 Å, which ranks 0.08 J/m² behind: valence offset −1.24 eV, conduction offset +1.28 eV, dipole −1.02 eV and work of separation 0.48 J/m², with a bare ionisation energy of 5.19 eV for InGaAs₂ and S–Ga nearest across (its joined cell's furthest atom, of S, moved 0.92 Å; less sure, for the start of a reaction or of mixing)"], "bonding": "shortest distance across 2.65 Å (S–In, the film's atom first); contacts within 1.17 times their covalent radii and 0.7 Å of both atoms' shortest: S–In 2.7 per nm² at 2.65–2.81 Å, Pr–As 2.7 per nm² at 2.97–3.30 Å, K–As 2.7 per nm² at 3.04–3.70 Å", "structure": {"cell_A": [[4.129, 0.0, 0.0], [0.0, 17.787, 0.0], [0.0, 0.0, 56.0]], "symbols": "Ga As In As Ga As In As Ga As In As Ga As In As Ga As In As Ga As In As Ga As In As Ga As In As Ga As In As Ga As In As Ga As In As Ga As In As Ga As In As Ga As In As Ga As In As Ga As In As Ga As In As Ga As In As S K Pr S S K Pr S S K Pr S S K Pr S S K Pr S S K Pr S S K Pr S S K Pr S S K Pr S S K Pr S S K Pr S S K Pr S", "substrate_atoms": 72, "positions_from_the_learned_potential_A": [[2.06, 2.57, 8.11], [4.12, 1.47, 7.34], [0.0, 0.03, 9.58], [2.06, 4.35, 9.77], [2.07, 2.94, 11.81], [0.0, 1.56, 11.75], [0.0, 0.0, 13.85], [2.06, 4.33, 13.85], [2.06, 2.96, 15.91], [0.0, 1.6, 15.91], [0.0, 0.0, 17.98], [2.06, 4.33, 17.98], [2.06, 2.96, 20.04], [0.0, 1.6, 20.04], [0.0, 0.0, 22.11], [2.06, 4.33, 22.11], [2.06, 2.96, 24.17], [0.0, 1.6, 24.17], [0.0, 17.78, 26.21], [2.06, 4.36, 26.2], [2.06, 3.05, 28.26], [4.13, 1.66, 28.29], [4.12, 17.42, 29.86], [2.06, 4.27, 30.33], [2.06, 8.5, 8.11], [4.12, 7.4, 7.34], [0.0, 5.96, 9.58], [2.06, 10.27, 9.77], [2.07, 8.87, 11.81], [0.0, 7.49, 11.75], [0.0, 5.93, 13.85], [2.06, 10.26, 13.85], [2.06, 8.89, 15.91], [0.0, 7.53, 15.91], [0.0, 5.93, 17.98], [2.06, 10.26, 17.98], [2.06, 8.89, 20.04], [0.0, 7.53, 20.04], [0.0, 5.93, 22.11], [2.06, 10.26, 22.11], [2.06, 8.89, 24.17], [0.0, 7.53, 24.17], [4.13, 5.97, 26.27], [2.06, 10.3, 26.18], [2.07, 8.97, 28.22], [4.13, 7.6, 28.31], [4.12, 5.92, 30.29], [2.06, 10.05, 30.37], [2.06, 14.43, 8.11], [4.12, 13.33, 7.34], [0.0, 11.89, 9.58], [2.06, 16.2, 9.77], [2.07, 14.8, 11.81], [0.0, 13.42, 11.75], [0.0, 11.86, 13.85], [2.06, 16.19, 13.85], [2.06, 14.82, 15.91], [0.0, 13.46, 15.91], [0.0, 11.86, 17.98], [2.06, 16.19, 17.98], [2.06, 14.82, 20.04], [0.0, 13.46, 20.04], [0.0, 11.86, 22.11], [2.06, 16.19, 22.11], [2.06, 14.82, 24.17], [0.0, 13.46, 24.17], [4.13, 11.9, 26.28], [2.07, 16.17, 26.24], [2.06, 14.78, 28.3], [4.13, 13.43, 28.45], [4.13, 11.57, 30.38], [2.06, 16.03, 30.45], [2.05, 10.34, 48.66], [4.12, 16.77, 48.59], [4.12, 12.21, 48.42], [2.06, 14.26, 48.38], [4.12, 12.39, 45.6], [2.06, 9.95, 45.48], [2.06, 14.43, 45.5], [4.12, 16.42, 45.34], [2.05, 14.48, 42.58], [4.12, 12.07, 42.42], [4.12, 16.51, 42.42], [2.06, 9.65, 42.26], [4.12, 16.53, 39.54], [2.06, 14.11, 39.38], [2.06, 9.67, 39.38], [4.12, 11.69, 39.21], [2.06, 9.76, 36.43], [4.12, 16.21, 36.44], [4.12, 11.78, 36.22], [2.06, 13.74, 36.14], [4.12, 12.04, 33.18], [2.04, 9.29, 33.32], [2.06, 14.16, 33.24], [4.12, 15.97, 33.46], [2.05, 1.45, 48.66], [4.12, 7.88, 48.59], [4.12, 3.32, 48.42], [2.06, 5.36, 48.38], [4.12, 3.49, 45.6], [2.06, 1.06, 45.48], [2.06, 5.53, 45.5], [4.12, 7.53, 45.34], [2.05, 5.59, 42.58], [4.12, 3.17, 42.42], [4.12, 7.62, 42.42], [2.06, 0.75, 42.26], [4.12, 7.64, 39.54], [2.06, 5.22, 39.38], [2.06, 0.77, 39.38], [4.12, 2.8, 39.21], [2.06, 0.86, 36.51], [4.12, 7.28, 36.3], [4.12, 2.86, 36.34], [2.05, 4.9, 36.16], [4.12, 2.88, 33.52], [2.06, 0.54, 33.26], [2.06, 4.83, 33.25], [4.12, 6.82, 32.8]], "relaxed_positions_A": [[2.06, 2.57, 8.11], [4.12, 1.47, 7.34], [0.0, 0.03, 9.58], [2.06, 4.35, 9.77], [2.07, 2.94, 11.81], [0.0, 1.56, 11.75], [0.0, 0.0, 13.85], [2.06, 4.33, 13.85], [2.06, 2.96, 15.91], [0.0, 1.6, 15.91], [0.0, 0.0, 17.98], [2.06, 4.33, 17.98], [2.06, 2.96, 20.04], [0.0, 1.6, 20.04], [0.0, 0.0, 22.11], [2.06, 4.33, 22.11], [2.06, 2.96, 24.17], [0.0, 1.6, 24.17], [-0.0, 17.79, 26.23], [2.06, 4.33, 26.21], [2.06, 3.03, 28.29], [4.13, 1.63, 28.34], [4.13, 17.35, 29.9], [2.06, 4.29, 30.35], [2.06, 8.5, 8.11], [4.12, 7.4, 7.34], [0.0, 5.96, 9.58], [2.06, 10.27, 9.77], [2.07, 8.87, 11.81], [0.0, 7.49, 11.75], [0.0, 5.93, 13.85], [2.06, 10.26, 13.85], [2.06, 8.89, 15.91], [0.0, 7.53, 15.91], [0.0, 5.93, 17.98], [2.06, 10.26, 17.98], [2.06, 8.89, 20.04], [0.0, 7.53, 20.04], [0.0, 5.93, 22.11], [2.06, 10.26, 22.11], [2.06, 8.89, 24.17], [0.0, 7.53, 24.17], [4.13, 5.95, 26.28], [2.06, 10.29, 26.17], [2.06, 8.96, 28.22], [4.13, 7.59, 28.31], [4.12, 5.92, 30.32], [2.06, 10.05, 30.36], [2.06, 14.43, 8.11], [4.12, 13.33, 7.34], [0.0, 11.89, 9.58], [2.06, 16.2, 9.77], [2.07, 14.8, 11.81], [0.0, 13.42, 11.75], [0.0, 11.86, 13.85], [2.06, 16.19, 13.85], [2.06, 14.82, 15.91], [0.0, 13.46, 15.91], [0.0, 11.86, 17.98], [2.06, 16.19, 17.98], [2.06, 14.82, 20.04], [0.0, 13.46, 20.04], [0.0, 11.86, 22.11], [2.06, 16.19, 22.11], [2.06, 14.82, 24.17], [0.0, 13.46, 24.17], [4.13, 11.88, 26.28], [2.06, 16.17, 26.24], [2.06, 14.77, 28.28], [4.13, 13.4, 28.43], [4.13, 11.57, 30.39], [2.06, 15.94, 30.45], [2.06, 10.45, 48.6], [4.12, 16.89, 48.53], [4.12, 12.33, 48.35], [2.06, 14.37, 48.32], [4.12, 12.5, 45.54], [2.06, 10.06, 45.42], [2.06, 14.54, 45.44], [4.12, 16.53, 45.28], [2.05, 14.6, 42.52], [4.12, 12.18, 42.36], [4.12, 16.63, 42.36], [2.06, 9.76, 42.2], [4.12, 16.64, 39.48], [2.06, 14.23, 39.32], [2.06, 9.78, 39.32], [4.12, 11.81, 39.15], [2.06, 9.83, 36.4], [4.12, 16.28, 36.41], [4.12, 11.84, 36.21], [2.06, 13.78, 36.11], [4.12, 12.09, 33.16], [2.05, 9.29, 33.31], [2.06, 14.2, 33.26], [4.12, 16.01, 33.45], [2.06, 1.56, 48.6], [4.12, 7.99, 48.53], [4.12, 3.43, 48.35], [2.06, 5.48, 48.32], [4.12, 3.61, 45.54], [2.06, 1.17, 45.42], [2.06, 5.65, 45.44], [4.12, 7.64, 45.28], [2.05, 5.7, 42.52], [4.12, 3.29, 42.36], [4.12, 7.73, 42.36], [2.06, 0.87, 42.2], [4.12, 7.75, 39.48], [2.06, 5.33, 39.32], [2.06, 0.89, 39.32], [4.12, 2.91, 39.15], [2.06, 0.93, 36.48], [4.12, 7.33, 36.25], [4.12, 2.91, 36.3], [2.06, 4.93, 36.13], [4.12, 2.9, 33.5], [2.06, 0.57, 33.24], [2.06, 4.82, 33.27], [4.12, 6.81, 32.82]], "largest_force_eV_per_A": 0.03}, "run_times": ["structure search with the learned potential PET-MAD and D3 (120 atoms): 134 s on 16 vCPUs (Intel Xeon).", "r²SCAN+rVV10 potentials and edges of a bulk crystal in our DFT code, 2 runs (4 atoms): 5 to 6 s each on 16 vCPUs (AMD EPYC).", "HSE06 band edges of a bulk crystal in our DFT code (4 atoms): 7 s on 16 vCPUs (AMD EPYC).", "HSE06 band edges of a bulk crystal in our DFT code (4 atoms): 12 s on 16 vCPUs (AMD EPYC).", "r²SCAN+rVV10 relaxation of a slab in our DFT code, 5 runs (48 to 120 atoms): 51 to 747 s each on 16 vCPUs (AMD EPYC, Intel Xeon).", "r²SCAN+rVV10 single point of a slab in our DFT code, 5 runs (48 to 120 atoms): 28 to 252 s each on 16 vCPUs (AMD EPYC, Intel Xeon)."]}